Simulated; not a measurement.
{"property": "energy of slip along a plane", "host": "NiAl", "host_structure": "B2", "slip": "slip by [0 0 1] on (1 1 0)", "condition": "−3% of normal strain", "series": ["The slip by [0 0 1] on (1 1 0) in B2 NiAl, by normal strain"], "definition": "It's the generalised stacking-fault energy: the excess over the perfect crystal, for each unit of area, as the crystal above a plane slips on that below. Its highest value is the unstable fault energy, and isn't a dislocation's Peierls barrier. On the straight path the atoms and the cell relax only along the normal. Its second half mirrors its first. On the free path they also relax sideways, at right angles to the vector. No atom relaxes along the vector, and the plane keeps its smallest cell, so a lower route may exist. The strain lies along the normal, with the plane's lattice held. Every functional's energy is at r²SCAN's constant normal stress, and counts the work done against that, which is most of the strain's effect, so their agreement on it says little.", "method": "r²SCAN, with plane waves and PAW, in a leaning periodic cell of 22 atoms with no vacuum, and one slip plane in its 22 Å. The learned potential PET-MAD mapped 121 shifts, up to 1.0 Å to either side of the straight path, in the unstrained neutral crystal. Its lowest route gave the free path's starts. The plane waves faded out smoothly about a cutoff of 480 eV, with Gaussian smearing of 0.2 eV, and energies are taken to zero width. It was relaxed on 12×8×2 (generalised) k-points, and its energy is on 20×14×2 (generalised). The DFT code's search for lower electronic states ran on each final structure, and included magnetic ones. PBEsol, RPBE and LDA repeated the highest points as single points on r²SCAN's structures, at 360, 360 and 360 eV. The structures were scaled by 0.999 for PBEsol, 1.018 for RPBE and 0.989 for LDA, which brings the pure host to that functional's own volume. There is no spin–orbit coupling, and no vibration or temperature. Neighbours are listed out to 3.03 Å, or to 1.22 times the nearest one's distance if that is more.", "known_errors": "The energy of slip hasn't been checked against measurements. Cells half as long again moved six curves' tops by 0.3% on average. A search on a wider grid, with about four times the points, found no lower unbroken path for any of 20 curves drawn at random. The effect of strain or of carriers hasn't been checked against measurements.", "geometry_r2SCAN": {"vector_in_the_printed_cells_ang": [-2.864, 0.0, 0.0], "its_length_ang": 2.864, "gap_between_the_atomic_planes_ang": 1.964}, "straight_path": {"highest_energy_mJ_per_m2": {"r2SCAN": 1821, "PBEsol": 1691, "RPBE": 1539, "LDA": 1714}, "agreement": "The methods agree on the sign. They span 282, or 17% of their mean size.", "its_share_of_the_vector": 0.5, "steepest_slope_r2SCAN_GPa": 20.65, "curve_r2SCAN": {"share_of_the_vector": [0.1, 0.2, 0.3, 0.4, 0.5], "energy_mJ_per_m2": [272, 836, 1359, 1707, 1821], "restoring_stress_GPa": [17.04, 20.32, 15.58, 8.45, 0.0], "expansion_along_the_normal_ang": [0.05, 0.14, 0.24, 0.31, 0.33], "shortest_distance_across_the_plane_ang": ["Ni–Al 2.32", "Ni–Al 2.30", "Ni–Al 2.32", "Ni–Al 2.35", "Ni–Al 2.36"]}, "at_the_highest_point_r2SCAN": {"on_the_coarser_mesh_mJ_per_m2": 1816, "nearest_inequivalent_atoms": [{"element": "Ni", "height_ang": -1.32, "neighbours_ang": "1 Al at 2.355, 2 Al at 2.365, 4 Al at 2.484, 2 Ni at 2.744, 2 Ni at 2.864", "bader_charge_e": -1.96}, {"element": "Al", "height_ang": -1.18, "neighbours_ang": "1 Ni at 2.355, 2 Ni at 2.454, 4 Ni at 2.484, 4 Al at 2.863", "bader_charge_e": 1.87}, {"element": "Al", "height_ang": 1.04, "neighbours_ang": "1 Ni at 2.355, 2 Ni at 2.454, 4 Ni at 2.484, 4 Al at 2.863", "bader_charge_e": 1.87}, {"element": "Ni", "height_ang": 1.18, "neighbours_ang": "1 Al at 2.355, 2 Al at 2.365, 4 Al at 2.484, 2 Ni at 2.744, 2 Ni at 2.864", "bader_charge_e": -1.96}, {"element": "Ni", "height_ang": 3.03, "neighbours_ang": "2 Al at 2.442, 2 Al at 2.454, 4 Al at 2.480, 2 Ni at 2.744, 2 Ni at 2.826, 2 Ni at 2.864", "bader_charge_e": -1.94}, {"element": "Al", "height_ang": 3.06, "neighbours_ang": "2 Ni at 2.365, 2 Ni at 2.413, 4 Ni at 2.480, 2 Al at 2.810, 4 Al at 2.863", "bader_charge_e": 2.06}], "cell_ang": [[2.864, 0.0, 0.0], [0.0, 4.05, 0.0], [-1.432, -2.025, 21.941]], "atoms_ang": ["Ni 0.000 2.025 0.943", "Al 1.432 0.000 0.951", "Ni 0.000 0.000 2.914", "Al 1.432 2.025 2.911", "Ni 0.000 2.025 4.883", "Al 1.432 0.000 4.877", "Ni 0.000 0.000 6.855", "Al 1.432 2.025 6.825", "Ni 0.000 2.025 8.707", "Al 1.432 0.000 8.848", "Ni 1.432 0.000 11.203", "Al 0.000 2.025 11.062", "Ni 1.432 2.025 13.055", "Al 0.000 0.000 13.085", "Ni 1.432 0.000 15.026", "Al 0.000 2.025 15.033", "Ni 1.432 2.025 16.996", "Al 0.000 0.000 16.998", "Ni 1.432 0.000 18.967", "Al 0.000 2.025 18.959", "Ni 1.432 2.025 20.926", "Al 0.000 0.000 20.926"]}}, "free_path": {"highest_energy_mJ_per_m2": {"r2SCAN": 964, "PBEsol": 910, "RPBE": 816, "LDA": 936}, "agreement": "The methods agree on the sign. They span 148, or 16% of their mean size.", "its_share_of_the_vector": 0.72, "curve_r2SCAN": {"share_of_the_vector": [0.1, 0.2, 0.3, 0.4, 0.5, 0.6, 0.7, 0.72, 0.8, 0.9], "energy_mJ_per_m2": [275, 800, 959, 786, 646, 786, 959, 964, 800, 275], "restoring_stress_GPa": [17.04, 14.36, -2.15, -7.97, 0.0, 7.97, 2.15, -0.4, -14.36, -17.04], "expansion_along_the_normal_ang": [0.04, 0.12, 0.14, 0.11, 0.08, 0.11, 0.14, 0.14, 0.12, 0.04], "move_to_the_side_ang": [-0.01, -0.4, -0.86, -1.13, -1.22, -1.13, -0.86, -0.79, -0.4, -0.01], "shortest_distance_across_the_plane_ang": ["Al–Ni 2.32", "Al–Ni 2.34", "Al–Ni 2.40", "Ni–Al 2.43", "Ni–Al 2.44", "Ni–Al 2.43", "Al–Ni 2.40", "Ni–Al 2.39", "Al–Ni 2.34", "Al–Ni 2.32"]}, "at_the_highest_point_r2SCAN": {"on_the_coarser_mesh_mJ_per_m2": 962, "nearest_inequivalent_atoms": [{"element": "Ni", "height_ang": -4.97, "neighbours_ang": "2 Al at 2.429, 2 Al at 2.434, 2 Al at 2.475, 2 Al at 2.486, 1 Ni at 2.796, 1 Ni at 2.824, 1 Ni at 2.831, 1 Ni at 2.846, 2 Ni at 2.864", "bader_charge_e": -2.02}, {"element": "Al", "height_ang": -3.01, "neighbours_ang": "2 Ni at 2.419, 2 Ni at 2.429, 2 Ni at 2.475, 2 Ni at 2.485, 1 Al at 2.793, 2 Al at 2.808, 1 Al at 2.841, 2 Al at 2.864", "bader_charge_e": 2.04}, {"element": "Ni", "height_ang": -3.0, "neighbours_ang": "2 Al at 2.404, 2 Al at 2.438, 2 Al at 2.475, 2 Al at 2.485, 1 Ni at 2.796, 1 Ni at 2.802, 1 Ni at 2.815, 1 Ni at 2.846, 2 Ni at 2.864", "bader_charge_e": -2.08}, {"element": "Al", "height_ang": -1.07, "neighbours_ang": "1 Ni at 2.388, 2 Ni at 2.404, 2 Ni at 2.460, 2 Ni at 2.501, 1 Al at 2.607, 1 Al at 2.793, 1 Al at 2.808, 2 Al at 2.864", "bader_charge_e": 1.92}, {"element": "Ni", "height_ang": -1.06, "neighbours_ang": "1 Al at 2.388, 2 Al at 2.419, 2 Al at 2.460, 2 Al at 2.501, 1 Ni at 2.560, 1 Ni at 2.802, 1 Ni at 2.815, 2 Ni at 2.864", "bader_charge_e": -1.88}, {"element": "Al", "height_ang": 3.02, "neighbours_ang": "2 Ni at 2.419, 2 Ni at 2.429, 2 Ni at 2.475, 2 Ni at 2.485, 1 Al at 2.794, 2 Al at 2.808, 1 Al at 2.841, 2 Al at 2.864", "bader_charge_e": 2.04}], "cell_ang": [[2.864, 0.0, 0.0], [0.0, 4.05, 0.0], [0.802, -1.235, 21.75]], "atoms_ang": ["Ni 2.864 2.003 0.927", "Al 1.432 -0.018 0.927", "Ni 2.864 -0.009 2.888", "Al 1.432 2.015 2.893", "Ni 2.864 2.021 4.861", "Al 1.432 -0.010 4.853", "Ni 2.864 -0.039 6.826", "Al 1.432 1.993 6.822", "Ni 2.864 1.978 8.772", "Al 1.432 -0.022 8.757", "Ni 0.802 0.811 10.904", "Al 2.234 2.812 10.919", "Ni 0.802 2.828 12.850", "Al 2.234 0.796 12.853", "Ni 0.802 0.767 14.815", "Al 2.234 2.799 14.823", "Ni 0.802 2.797 16.788", "Al 2.234 0.774 16.782", "Ni 0.802 0.785 18.748", "Al 2.234 2.807 18.749", "Ni 0.802 2.802 20.713", "Al 2.234 0.777 20.713"]}}, "perfect_crystal_r2SCAN": {"space_group": "Pm-3m (221)", "unstrained_cell_to_which_the_indices_refer": {"a_ang": 2.864, "b_ang": 2.864, "c_ang": 2.864, "alpha": 90.0, "beta": 90.0, "gamma": 90.0}, "bulk_modulus_at_fixed_shape_and_sites_GPa": 176, "stress_xx_yy_zz_GPa_tension_positive": [-5.0, -1.8, -10.7], "atoms": [{"element": "Ni", "neighbours_ang": "4 Al at 2.431, 4 Al at 2.480, 4 Ni at 2.821, 2 Ni at 2.864", "bader_charge_e": -2.02}, {"element": "Al", "neighbours_ang": "4 Ni at 2.431, 4 Ni at 2.480, 4 Al at 2.821, 2 Al at 2.864", "bader_charge_e": 2.02}]}, "run_times": ["r²SCAN relaxation of the perfect crystal, in the DFT code (2 atoms): 16 s on 8 vCPUs (AMD EPYC).", "a search of paths of slip on the learned potential PET-MAD (12 atoms): 20 s on 16 vCPUs (Intel Xeon).", "r²SCAN single points of the perfect crystal, in the DFT code (22 atoms): 462 s on 8 vCPUs (Intel Xeon).", "r²SCAN relaxations and single points along a slip, in the DFT code, 4 runs (22 atoms): 319 to 5,399 s each on 16 vCPUs (AMD EPYC, Intel Xeon, Intel Xeon Platinum 8488C).", "PBEsol search for the perfect crystal's volume, in the DFT code (2 atoms): 5 s on 8 vCPUs (AMD EPYC).", "PBEsol single points on r²SCAN's structures, in the DFT code (22 atoms): 146 s on 16 vCPUs (AMD EPYC).", "RPBE search for the perfect crystal's volume, in the DFT code (2 atoms): 7 s on 8 vCPUs (AMD EPYC).", "RPBE single points on r²SCAN's structures, in the DFT code (22 atoms): 326 s on 16 vCPUs (AMD EPYC 9755).", "LDA search for the perfect crystal's volume, in the DFT code (2 atoms): 6 s on 8 vCPUs (AMD EPYC).", "LDA single points on r²SCAN's structures, in the DFT code (22 atoms): 136 s on 16 vCPUs (AMD EPYC)."]}